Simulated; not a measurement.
{"material": "R32 Ni₃S₂(10-11) on Cmc2₁ K₂S₃(100)", "family": "metals on semiconductors and insulators", "design": {"substrate": "K2S3", "film": "Ni3S2", "fit": 1}, "method": "One abrupt interface between two stoichiometric slabs in vacuum, at 0 K, with the film strained to the substrate. Each crystal was relaxed beforehand in r²SCAN+rVV10 in VASP. The learned potential PET-MAD ranked its faces and endings, and with D3 chose the arrangement, and but for a ferromagnet set the film's thinning and inner displacements and each slab's far face, which DFT holds as they are. r²SCAN+rVV10 in our DFT code (PAW, 480 eV, dipole correction) relaxed up to 6 Å on each side of the interface, and the same atoms of each slab alone, for up to three pairs of endings. The values are those of the pair with the highest work of separation less what its two cuts cost in the potential. Band edges are those of the unstrained bulk crystals in HSE06, plus any spin–orbit shift from r²SCAN in VASP, lined up by the atoms' potentials in each slab's middle, and followed to the interface along any field there.", "check_against_measurements": {"summary": "The barriers were compared with published measurements on 249 pairs, whatever face was measured and with a pair's two barriers related by its measured gap, and were 0.45 eV off for electrons and 0.53 for holes (root mean square), with the largest misses on wide gaps. Their differences between two substrates under one metal beat predicting none, though for electrons only narrowly without the gaps of over 5 eV, but those between two metals on one substrate didn't: they were 0.44 eV off against 0.38, though 70% of those measured at 0.2 eV or more had the right sign. The works were compared with those of 62 pairs, mostly from liquid drops on ceramics or glass and then raised by 28% (the median by which the solid metals' calculated surface energies exceed their liquids' measured surface tensions), and were 0.76 J/m² too high on average, most of all on nitrides, SiC and diamond, and their differences were worse than predicting none (1.04 against 0.54 J/m²). The dipole is unchecked. Where two metals' barriers were calculated to differ by 0.65 eV or more, the measured difference was typically a third of that, so a ranking of metals is the calculation's, and may not hold in real contacts. The 25 electron barriers that were calculated at 0.6 eV or less, with 1.5 eV or more for holes, were 0.5 eV too low on average. About a fifth of the library was added after this comparison: most of its magnets, ordered alloys and semimetals, every crystal of over 24 atoms, and those with Pr, Nd or a noble gas. Eleven electron barriers with those metals, seven of them Cr's, were then 0.77 eV off, or 0.43 without Cr on BN, which was 2.2 eV too low. Three more were stopped unfinished.", "properties": {"electron barrier": {"bar": "missed, with an error in a change of substrate of 0.63 eV, against a bar of 0.40 and 1.31 for predicting no change", "least_change_taken_as_resolved": "0.65 eV"}, "hole barrier": {"bar": "missed, with an error in a change of substrate of 0.80 eV, against a bar of 0.40 and 1.71 for predicting no change", "least_change_taken_as_resolved": "0.8 eV"}}, "failed": {"a barrier's change between two metals on one substrate": "an error of 0.44 eV, against a bar of 0.40 and 0.38 for predicting no change", "work of separation": "an error in a change of 1.04 J/m², against a bar of 0.45 and 0.54 for predicting no change"}}, "warnings": ["Nothing tests whether the two crystals would react, or whether this interface could be grown. Other faces, endings or oxygen contents can give very different values."], "caution": "Some of these results are doubtful; see the notes after them.", "substrate": {"formula": "K2S3", "space_group": "Cmc2_1", "lattice_lengths_A": [7.272, 9.871, 7.346], "face": "(100)", "cells_in_the_ending": 1, "outer_planes_before_relaxing": "S₂, K₄S₂ at 1.7 Å", "hse06_gap_eV": 2.37, "spin_orbit_coupling_included": false, "bare_ionisation_energy_eV": 5.59, "bare_electron_affinity_eV": 3.22}, "film": {"formula": "Ni3S2", "space_group": "R32", "lattice_lengths_A": [5.659, 5.659, 7.032], "face": "(10-11)", "cells_in_the_ending": 1, "outer_planes_before_relaxing": "NiS, Ni at 1.0 Å, NiS at 2.0 Å", "bare_work_function_eV": 4.75}, "fit": "9 cells of Ni₃S₂(10-11) on 2 of K₂S₃(100), with [1-432] along [01-1], in 145.0 Å² and 235 atoms; the film is strained by +2.7% and −3.0% in the plane and +0.4% along its normal", "values": {"electron_barrier_eV": 1.15, "hole_barrier_eV": 1.22, "work_of_separation_J_per_m2": 0.65, "shortest_distance_across_A": 2.12, "interface_dipole_eV": 0.39}, "standard_errors": {}, "definitions": {"electron_barrier_eV": "The substrate's conduction edge less the Fermi level.", "hole_barrier_eV": "The Fermi level less the substrate's valence edge.", "work_of_separation_J_per_m2": "The energy to part the interface into two relaxed slabs, with the film still strained.", "shortest_distance_across_A": "The shortest distance between an atom of the substrate and one of the film.", "interface_dipole_eV": "How far joining raises the film's levels against the substrate's, from where a common vacuum level puts them."}, "search": ["the learned potential PET-MAD, with D3's dispersion, relaxed 32 placings, and has a work of separation of 0.77 J/m² for this one", "K₂S₃ ends, before relaxing and in one cell of its face, in S₂, K₄S₂ at 1.7 Å", "Ni₃S₂ ends, before relaxing and in one cell of its face, in NiS, Ni at 1.0 Å, NiS at 2.0 Å"], "other_endings": [], "bonding": "shortest distance across 2.12 Å (Ni–S, the film's atom first); contacts within 1.17 times their covalent radii and 0.7 Å of both atoms' shortest: Ni–S 4.8 per nm² at 2.12–2.30 Å, S–K 4.8 per nm² at 3.16–3.57 Å, Ni–K 2.1 per nm² at 3.65–3.75 Å", "structure": {"cell_A": [[7.346, 9.871, 0.0], [-7.346, 9.871, 0.0], [0.0, 0.0, 43.2]], "symbols": "S S K K K K S S S S S S K K K K S S S S S S K K K K S S S S S S K K K K S S S S S S K K K K S S S S S S K K K K S S S S S S K K K K S S S S S S K K K K S S S S S S K K K K S S S S S S K K K K S S S S Ni S Ni S Ni Ni S Ni S Ni Ni S Ni S Ni Ni S Ni S Ni Ni S Ni S Ni Ni S Ni S Ni Ni S Ni S Ni Ni S Ni S Ni Ni S Ni S Ni Ni S Ni S Ni Ni S Ni S Ni Ni S Ni S Ni Ni S Ni S Ni Ni S Ni S Ni Ni S Ni S Ni Ni S Ni S Ni Ni S Ni S Ni Ni S Ni S Ni Ni S Ni S Ni Ni S Ni S Ni Ni S Ni S Ni Ni S Ni S Ni Ni S Ni S Ni Ni S Ni S Ni Ni S Ni S Ni Ni S Ni S Ni Ni S Ni S Ni", "substrate_atoms": 100, "positions_from_the_learned_potential_A": [[-0.94, 12.79, 6.78], [2.74, 6.96, 6.78], [3.74, 9.24, 8.63], [0.08, 10.5, 8.62], [-1.84, 15.67, 8.13], [1.83, 4.07, 8.13], [1.45, 7.16, 8.38], [-2.22, 12.58, 8.38], [2.49, 6.55, 10.09], [-1.17, 13.19, 10.09], [-1.16, 18.05, 10.34], [-4.83, 11.57, 10.35], [-3.65, 14.11, 12.02], [0.02, 15.5, 12.02], [-2.03, 10.9, 12.06], [1.64, 8.85, 12.06], [1.32, 2.06, 12.03], [4.99, 7.8, 12.03], [-4.86, 11.45, 13.7], [6.16, 8.29, 13.7], [-1.19, 13.23, 14.0], [2.49, 6.52, 14.0], [3.66, 9.14, 15.67], [-0.01, 10.61, 15.67], [-2.04, 15.84, 15.67], [1.63, 3.9, 15.67], [1.31, 6.97, 15.67], [-2.36, 12.77, 15.67], [2.49, 6.52, 17.33], [-1.19, 13.23, 17.33], [6.16, 8.29, 17.64], [-4.86, 11.45, 17.64], [-3.76, 14.03, 19.32], [0.05, 15.5, 19.32], [-2.07, 10.97, 19.38], [1.72, 8.88, 19.27], [1.2, 1.98, 19.24], [5.03, 7.74, 19.33], [-5.22, 11.11, 20.94], [-1.14, 18.03, 21.01], [-2.46, 12.99, 22.31], [2.58, 6.56, 21.22], [3.78, 9.26, 22.9], [-0.08, 11.3, 23.17], [-1.95, 15.87, 23.28], [1.73, 3.68, 22.57], [1.58, 7.02, 22.97], [-3.17, 12.01, 24.03], [2.46, 5.83, 24.45], [0.42, 14.23, 24.32], [-0.94, 2.92, 6.78], [-4.61, 6.96, 6.78], [-3.61, 9.24, 8.63], [0.08, 0.63, 8.62], [-1.84, 5.8, 8.13], [1.83, 13.94, 8.13], [1.45, 17.03, 8.38], [5.13, 12.58, 8.38], [-4.85, 6.55, 10.09], [-1.17, 3.32, 10.09], [-1.16, 8.18, 10.34], [2.52, 11.57, 10.35], [3.69, 14.11, 12.02], [0.02, 5.63, 12.02], [5.32, 10.9, 12.06], [-5.7, 8.85, 12.06], [1.32, 11.94, 12.03], [-2.35, 7.8, 12.03], [2.49, 11.45, 13.7], [-1.19, 8.29, 13.7], [-1.19, 3.35, 14.0], [2.49, 16.39, 14.0], [-3.68, 9.14, 15.67], [-0.01, 0.73, 15.67], [-2.04, 5.97, 15.67], [1.63, 13.77, 15.67], [1.31, 16.84, 15.67], [4.98, 12.77, 15.67], [2.49, 16.39, 17.33], [-1.19, 3.35, 17.33], [-1.19, 8.29, 17.64], [2.49, 11.45, 17.64], [3.64, 14.06, 19.17], [0.03, 5.71, 19.21], [5.39, 10.84, 19.36], [-5.79, 8.77, 19.2], [1.3, 11.94, 19.31], [-2.24, 7.89, 19.39], [2.42, 11.52, 21.02], [-0.93, 8.47, 20.94], [-1.39, 3.46, 21.2], [-4.68, 6.57, 21.15], [-3.36, 9.34, 22.55], [-6.46, 10.03, 24.05], [-1.33, 6.15, 22.89], [3.14, 13.88, 23.05], [1.83, 16.94, 22.96], [-1.63, 2.24, 22.86], [-3.88, 6.85, 24.26], [-0.84, 3.5, 24.4], [-5.56, 7.84, 36.25], [-6.14, 9.93, 36.42], [-4.43, 10.94, 35.41], [-3.15, 9.34, 34.37], [-6.61, 10.68, 34.3], [-5.65, 7.68, 32.36], [-6.08, 9.87, 32.34], [-4.43, 10.92, 31.34], [-3.19, 9.33, 30.37], [-6.66, 10.71, 30.31], [-5.71, 7.69, 28.32], [-6.11, 9.88, 28.36], [-4.47, 10.92, 27.28], [-3.16, 9.37, 26.34], [-4.35, 7.5, 26.26], [-2.29, 10.03, 36.25], [-2.88, 12.13, 36.42], [-1.17, 13.13, 35.41], [0.11, 11.53, 34.37], [-3.34, 12.87, 34.3], [-2.38, 9.88, 32.36], [-2.82, 12.06, 32.34], [-1.16, 13.11, 31.34], [0.1, 11.54, 30.33], [-3.39, 12.9, 30.29], [-2.48, 9.9, 28.39], [-2.85, 12.09, 28.28], [-1.18, 13.11, 27.23], [0.1, 11.44, 26.35], [-1.01, 9.66, 26.42], [0.97, 12.22, 36.25], [0.39, 14.32, 36.42], [2.1, 15.33, 35.41], [3.38, 13.72, 34.37], [-0.08, 15.07, 34.3], [0.88, 12.07, 32.36], [0.45, 14.25, 32.34], [2.1, 15.31, 31.34], [3.36, 13.73, 30.34], [-0.14, 15.1, 30.32], [0.9, 12.14, 28.28], [0.39, 14.29, 28.34], [2.03, 15.3, 27.24], [3.33, 13.62, 26.34], [1.25, 13.18, 25.97], [-3.11, 4.55, 36.25], [-3.7, 6.64, 36.42], [-1.98, 7.65, 35.41], [-0.7, 6.05, 34.37], [-4.16, 7.39, 34.3], [-3.2, 4.39, 32.36], [-3.63, 6.58, 32.34], [-1.98, 7.63, 31.34], [-0.73, 6.06, 30.34], [-4.23, 7.41, 30.3], [-3.22, 4.4, 28.29], [-3.73, 6.58, 28.3], [-2.07, 7.65, 27.31], [-0.76, 6.14, 26.31], [-1.88, 4.25, 26.18], [0.16, 6.74, 36.25], [-0.43, 8.83, 36.42], [1.28, 9.84, 35.41], [2.56, 8.24, 34.37], [-0.89, 9.58, 34.3], [0.07, 6.59, 32.36], [-0.37, 8.77, 32.34], [1.29, 9.82, 31.34], [2.53, 8.23, 30.38], [-0.95, 9.62, 30.31], [0.03, 6.61, 28.3], [-0.42, 8.78, 28.34], [1.29, 9.88, 27.32], [2.57, 8.36, 26.34], [1.46, 6.45, 26.26], [3.42, 8.93, 36.25], [2.83, 11.03, 36.42], [4.55, 12.04, 35.41], [5.83, 10.43, 34.37], [2.37, 11.78, 34.3], [3.33, 8.78, 32.36], [2.9, 10.96, 32.34], [4.55, 12.02, 31.34], [5.82, 10.44, 30.33], [2.32, 11.81, 30.31], [3.25, 8.8, 28.4], [2.89, 10.98, 28.37], [4.53, 12.0, 27.27], [5.79, 10.39, 26.29], [4.71, 8.6, 26.42], [-0.66, 1.25, 36.25], [-1.25, 3.35, 36.42], [0.46, 4.36, 35.41], [1.74, 2.76, 34.37], [-1.71, 4.1, 34.3], [-0.75, 1.1, 32.36], [-1.18, 3.29, 32.34], [0.47, 4.34, 31.34], [1.74, 2.77, 30.34], [-1.77, 4.14, 30.31], [-0.75, 1.18, 28.29], [-1.21, 3.33, 28.33], [0.44, 4.37, 27.25], [1.73, 2.67, 26.37], [-0.38, 2.29, 26.1], [-4.74, 13.32, 36.25], [2.02, 5.54, 36.42], [3.73, 6.55, 35.41], [-2.34, 14.82, 34.37], [1.56, 6.29, 34.3], [-4.83, 13.17, 32.36], [2.08, 5.48, 32.34], [3.74, 6.53, 31.34], [-2.36, 14.82, 30.34], [1.49, 6.32, 30.3], [-4.82, 13.19, 28.29], [2.03, 5.5, 28.31], [3.68, 6.57, 27.31], [-2.4, 14.82, 26.34], [-3.45, 12.9, 26.09], [-1.47, 15.51, 36.25], [5.28, 7.74, 36.42], [-0.35, 18.62, 35.41], [0.93, 17.02, 34.37], [4.82, 8.49, 34.3], [-1.56, 15.36, 32.36], [5.35, 7.67, 32.34], [-0.35, 18.6, 31.34], [0.9, 17.02, 30.35], [4.77, 8.51, 30.31], [-1.59, 15.36, 28.31], [5.3, 7.68, 28.33], [-0.37, 18.67, 27.31], [0.81, 17.09, 26.33], [-0.24, 15.18, 26.19]], "relaxed_positions_A": [[-0.94, 12.79, 6.78], [2.74, 6.96, 6.78], [3.74, 9.24, 8.63], [0.08, 10.5, 8.62], [-1.84, 15.67, 8.13], [1.83, 4.07, 8.13], [1.45, 7.16, 8.38], [-2.22, 12.58, 8.38], [2.49, 6.55, 10.09], [-1.17, 13.19, 10.09], [-1.16, 18.05, 10.34], [-4.83, 11.57, 10.35], [-3.65, 14.11, 12.02], [0.02, 15.5, 12.02], [-2.03, 10.9, 12.06], [1.64, 8.85, 12.06], [1.32, 2.06, 12.03], [4.99, 7.8, 12.03], [-4.86, 11.45, 13.7], [6.16, 8.29, 13.7], [-1.19, 13.23, 14.0], [2.49, 6.52, 14.0], [3.66, 9.14, 15.67], [-0.01, 10.61, 15.67], [-2.04, 15.84, 15.67], [1.63, 3.9, 15.67], [1.31, 6.97, 15.67], [-2.36, 12.77, 15.67], [2.49, 6.52, 17.33], [-1.19, 13.23, 17.33], [6.16, 8.29, 17.64], [-4.86, 11.45, 17.64], [-3.8, 13.99, 19.34], [0.03, 15.5, 19.37], [-2.09, 10.96, 19.4], [1.72, 8.87, 19.28], [1.17, 1.98, 19.22], [5.01, 7.76, 19.32], [-5.25, 11.13, 20.93], [-1.14, 18.05, 21.0], [-2.45, 12.95, 22.21], [2.61, 6.55, 21.2], [3.76, 9.21, 22.94], [-0.09, 11.34, 23.19], [-1.9, 15.78, 23.24], [1.75, 3.68, 22.62], [1.55, 7.0, 22.92], [-3.13, 12.01, 23.99], [2.52, 5.89, 24.43], [0.43, 14.22, 24.35], [-0.94, 2.92, 6.78], [-4.61, 6.96, 6.78], [-3.61, 9.24, 8.63], [0.08, 0.63, 8.62], [-1.84, 5.8, 8.13], [1.83, 13.94, 8.13], [1.45, 17.03, 8.38], [5.13, 12.58, 8.38], [-4.85, 6.55, 10.09], [-1.17, 3.32, 10.09], [-1.16, 8.18, 10.34], [2.52, 11.57, 10.35], [3.69, 14.11, 12.02], [0.02, 5.63, 12.02], [5.32, 10.9, 12.06], [-5.7, 8.85, 12.06], [1.32, 11.94, 12.03], [-2.35, 7.8, 12.03], [2.49, 11.45, 13.7], [-1.19, 8.29, 13.7], [-1.19, 3.35, 14.0], [2.49, 16.39, 14.0], [-3.68, 9.14, 15.67], [-0.01, 0.73, 15.67], [-2.04, 5.97, 15.67], [1.63, 13.77, 15.67], [1.31, 16.84, 15.67], [4.98, 12.77, 15.67], [2.49, 16.39, 17.33], [-1.19, 3.35, 17.33], [-1.19, 8.29, 17.64], [2.49, 11.45, 17.64], [3.62, 14.06, 19.18], [0.03, 5.72, 19.25], [5.38, 10.86, 19.38], [-5.81, 8.77, 19.21], [1.29, 11.93, 19.3], [-2.26, 7.89, 19.38], [2.44, 11.52, 21.01], [-0.93, 8.42, 20.93], [-1.36, 3.51, 21.16], [-4.68, 6.56, 21.14], [-3.37, 9.34, 22.5], [-6.39, 10.03, 24.08], [-1.34, 6.15, 22.97], [3.17, 13.88, 23.08], [1.78, 16.98, 22.92], [-1.58, 2.25, 22.77], [-3.92, 6.86, 24.25], [-0.86, 3.47, 24.39], [-5.57, 7.84, 36.24], [-6.16, 9.94, 36.41], [-4.45, 10.95, 35.4], [-3.17, 9.35, 34.36], [-6.62, 10.69, 34.3], [-5.66, 7.69, 32.35], [-6.09, 9.88, 32.33], [-4.44, 10.93, 31.33], [-3.2, 9.34, 30.35], [-6.66, 10.71, 30.29], [-5.71, 7.68, 28.32], [-6.1, 9.89, 28.32], [-4.43, 10.91, 27.26], [-3.15, 9.36, 26.31], [-4.35, 7.49, 26.26], [-2.3, 10.04, 36.24], [-2.89, 12.13, 36.41], [-1.18, 13.14, 35.4], [0.1, 11.54, 34.36], [-3.35, 12.88, 34.3], [-2.39, 9.89, 32.35], [-2.83, 12.07, 32.33], [-1.17, 13.12, 31.33], [0.08, 11.54, 30.33], [-3.41, 12.91, 30.28], [-2.46, 9.91, 28.38], [-2.85, 12.11, 28.25], [-1.18, 13.12, 27.23], [0.11, 11.43, 26.35], [-1.02, 9.67, 26.41], [0.96, 12.23, 36.24], [0.37, 14.33, 36.41], [2.08, 15.34, 35.4], [3.36, 13.73, 34.36], [-0.09, 15.08, 34.3], [0.87, 12.08, 32.35], [0.44, 14.26, 32.33], [2.09, 15.32, 31.33], [3.34, 13.74, 30.34], [-0.15, 15.1, 30.31], [0.9, 12.15, 28.29], [0.4, 14.3, 28.33], [2.04, 15.29, 27.25], [3.38, 13.59, 26.36], [1.3, 13.16, 25.98], [-3.12, 4.55, 36.24], [-3.71, 6.65, 36.41], [-2.0, 7.66, 35.4], [-0.72, 6.06, 34.36], [-4.17, 7.4, 34.3], [-3.21, 4.4, 32.35], [-3.64, 6.59, 32.33], [-1.99, 7.64, 31.33], [-0.74, 6.06, 30.33], [-4.23, 7.41, 30.28], [-3.24, 4.39, 28.3], [-3.71, 6.59, 28.27], [-2.05, 7.65, 27.29], [-0.74, 6.15, 26.28], [-1.84, 4.24, 26.21], [0.15, 6.75, 36.24], [-0.44, 8.84, 36.41], [1.27, 9.85, 35.4], [2.55, 8.25, 34.36], [-0.9, 9.59, 34.3], [0.06, 6.6, 32.35], [-0.38, 8.78, 32.33], [1.27, 9.83, 31.33], [2.51, 8.23, 30.37], [-0.96, 9.61, 30.31], [0.03, 6.6, 28.3], [-0.41, 8.78, 28.33], [1.29, 9.88, 27.33], [2.54, 8.37, 26.34], [1.46, 6.44, 26.26], [3.41, 8.94, 36.24], [2.82, 11.04, 36.41], [4.53, 12.05, 35.4], [5.81, 10.44, 34.36], [2.36, 11.79, 34.3], [3.32, 8.79, 32.35], [2.89, 10.97, 32.33], [4.54, 12.03, 31.33], [5.81, 10.45, 30.31], [2.31, 11.82, 30.31], [3.25, 8.81, 28.4], [2.89, 10.99, 28.37], [4.54, 11.99, 27.3], [5.8, 10.39, 26.29], [4.68, 8.62, 26.42], [-0.67, 1.26, 36.24], [-1.26, 3.36, 36.41], [0.45, 4.37, 35.4], [1.73, 2.77, 34.36], [-1.72, 4.11, 34.3], [-0.76, 1.11, 32.35], [-1.2, 3.29, 32.33], [0.46, 4.35, 31.33], [1.72, 2.77, 30.32], [-1.79, 4.14, 30.31], [-0.72, 1.19, 28.28], [-1.2, 3.36, 28.32], [0.45, 4.37, 27.26], [1.79, 2.66, 26.33], [-0.32, 2.28, 26.08], [-4.75, 13.33, 36.24], [2.01, 5.55, 36.41], [3.72, 6.56, 35.4], [-2.35, 14.83, 34.36], [1.54, 6.3, 34.3], [-4.84, 13.18, 32.35], [2.07, 5.49, 32.33], [3.72, 6.54, 31.33], [-2.37, 14.83, 30.34], [1.48, 6.31, 30.29], [-4.83, 13.18, 28.28], [2.03, 5.5, 28.29], [3.69, 6.57, 27.32], [-2.39, 14.86, 26.33], [-3.4, 12.92, 26.09], [-1.49, 15.52, 36.24], [5.27, 7.75, 36.41], [-0.36, 18.63, 35.4], [0.92, 17.02, 34.36], [4.81, 8.49, 34.3], [-1.58, 15.37, 32.35], [5.34, 7.68, 32.33], [-0.36, 18.61, 31.33], [0.89, 17.02, 30.34], [4.76, 8.51, 30.31], [-1.59, 15.36, 28.31], [5.3, 7.68, 28.33], [-0.38, 18.67, 27.32], [0.8, 17.12, 26.32], [-0.21, 15.17, 26.22]], "largest_force_eV_per_A": 0.031}, "notes_on_the_results": {"known_limit": "The crystals have begun to react or mix, which the values include, where atoms have lost at least half of their shortest bonds to their own crystal and are bonded to the other: 2 S of K₂S₃ (from S to Ni). Against measurements of liquid metals on crystals with a gap, this method's works of separation did worse than predicting no change. They are those of ideal, clean faces, and can be many times the measured ones, above all on diamond, SiC and nitrides.", "warnings": ["The interface has rearranged, moving an atom of S in K₂S₃ by 1.9 Å and an atom of Ni in Ni₃S₂ by 1.7 Å. The work includes that, and another search could end elsewhere."]}, "run_times": ["structure search with the learned potential PET-MAD and D3 (235 atoms): 373 s on 16 vCPUs (AMD EPYC).", "r²SCAN+rVV10 potentials and edges of a bulk crystal in our DFT code (10 atoms): 6 s on 16 vCPUs (AMD EPYC).", "HSE06 band edges of a bulk crystal in our DFT code (10 atoms): 12 s on 16 vCPUs (AMD EPYC).", "r²SCAN+rVV10 relaxation of a slab in our DFT code, 3 runs (100 to 235 atoms): 103 to 925 s each on 16 vCPUs (AMD EPYC).", "r²SCAN+rVV10 single point of a slab in our DFT code (235 atoms): 707 s on 60 vCPUs (AMD EPYC).", "r²SCAN+rVV10 single point of a slab in our DFT code, 2 runs (100 to 135 atoms): 266 to 280 s each on 16 vCPUs (AMD EPYC)."]}